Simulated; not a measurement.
{"material": "Fm-3m Na₂Se(111) on Pmn2₁ Ag₃PSe₄(010)", "family": "junctions of semiconductors and insulators", "design": {"substrate": "Ag3PSe4", "film": "Na2Se", "fit": 1}, "method": "One abrupt interface between two stoichiometric slabs in vacuum, at 0 K, with the film strained to the substrate. Indices are on the axes of each space group's standard setting. Each crystal was relaxed beforehand in r²SCAN+rVV10 in VASP. The learned potential PET-MAD ranked its faces and endings, and with D3 chose the arrangement, and but for magnetic metals and some other magnets set the film's thinning and inner displacements and each slab's far face, which DFT holds as they are. r²SCAN+rVV10 in our DFT code (PAW, 480 eV, dipole correction) relaxed up to 6 Å on each side of the interface, and the same atoms of each slab alone, for up to three pairs of endings. The values are those of the pair with the highest work of separation less the cost of its two cuts, which is the potential's less what the bare slabs gain in DFT. Band edges are those of the unstrained bulk crystals in HSE06, plus any spin–orbit shift from r²SCAN in VASP, lined up by the atoms' potentials in each slab's middle, and followed to the interface along any field there.", "check_against_measurements": {"summary": "The valence offsets were compared with published measurements on 103 pairs, whatever face was measured, and the conduction offsets on 40, many of them derived from measured gaps. They were 0.91 and 0.93 eV off (root mean square). Half of the valence offsets were within 0.38 eV, but 19 missed by over 1 eV, and the worst by 3.9 eV. Sorted afterwards, those with a face that is said to be made neutral by a partly filled plane, or with a warning of a field, did no better than predicting no change, and those with a gap of over 6 eV were about 1.2 eV off. The work and the dipole are unchecked. About a fifth of the library was added after this comparison: most of its magnets, ordered alloys and semimetals, every crystal of over 24 atoms, and those with Pr, Nd or a noble gas.", "properties": {"valence offset": {"bar": "missed, with a mean error in a change of 0.92 eV, against a bar of 0.35 and 1.76 for predicting no change", "least_change_taken_as_resolved": "0.95 eV"}, "conduction offset": {"bar": "missed, with a mean error in a change of 0.70 eV, against a bar of 0.35 and 1.42 for predicting no change", "least_change_taken_as_resolved": "0.95 eV"}}}, "known_limit": "Our DFT code often warns that a k-mesh, which is shifted off Γ, lacks the crystal's symmetry. For 107 bulk crystals with that warning, the HSE06 gaps were within 0.1 eV of VASP's. Its effect on the slabs is untested.", "warnings": ["Nothing tests how far the two crystals would react in time, or whether this interface could be grown. Other faces, endings or oxygen contents can give very different values."], "caution": "Some of these results are doubtful; see the notes after them.", "substrate": {"formula": "Ag3PSe4", "space_group": "Pmn2_1", "lattice_lengths_A": [7.972, 7.166, 6.817], "face": "(010)", "cells_in_the_ending": 1, "outer_planes_before_relaxing": "Se₂, Ag₂ at 0.3 Å, PSe at 1.1 Å, Ag at 1.4 Å", "on_the_relaxed_bare_face": "each element's outermost atom lies at a depth of 0.0 Å for Se, 1.1 Å for Ag and 1.2 Å for P", "hse06_gap_eV": 1.33, "r2scan_rvv10_gap_without_spin_orbit_coupling_eV": 0.7, "spin_orbit_coupling_included": true, "bare_ionisation_energy_eV": 5.78, "bare_electron_affinity_eV": 4.45}, "film": {"formula": "Na2Se", "space_group": "Fm-3m", "lattice_lengths_A": [6.736, 6.736, 6.736], "face": "(111)", "cells_in_the_ending": 1, "outer_planes_before_relaxing": "Na, Se at 1.0 Å, Na at 1.9 Å", "on_the_relaxed_bare_face": "each element's outermost atom lies at a depth of 0.0 Å for Na and 1.0 Å for Se", "note": "The lattice lengths are the unstrained crystal's, and the bare levels the strained film's.", "hse06_gap_eV": 2.95, "r2scan_rvv10_gap_without_spin_orbit_coupling_eV": 2.66, "spin_orbit_coupling_included": true, "bare_ionisation_energy_eV": 4.05, "bare_electron_affinity_eV": 1.1}, "fit": "6 cells of Na₂Se(111) on 2 of Ag₃PSe₄(010), with [1-21] along [100], in 108.7 Å² and 218 atoms; the film is strained by −3.4% and −4.6% in the plane and +2.7% along its normal", "values": {"valence_offset_eV": -0.0, "conduction_offset_eV": 1.62, "work_of_separation_J_per_m2": 0.41, "shortest_distance_across_A": 2.54, "interface_dipole_eV": -1.73, "alignment": "between types I and II, as the two valence edges are nearly level"}, "standard_errors": {}, "definitions": {"valence_offset_eV": "The film's valence edge less the substrate's.", "conduction_offset_eV": "The film's conduction edge less the substrate's.", "work_of_separation_J_per_m2": "The energy to part the interface into two relaxed slabs, with the film still strained.", "shortest_distance_across_A": "The shortest distance between an atom of the substrate and one of the film.", "interface_dipole_eV": "How far joining raises the film's levels against the substrate's, from where a common vacuum level puts them."}, "search": ["the learned potential PET-MAD, with D3's dispersion, relaxed 32 placings, and has a work of separation of 0.46 J/m² for this one", "Ag₃PSe₄ ends, before relaxing and in one cell of its face, in Se₂, Ag₂ at 0.3 Å, PSe at 1.1 Å, Ag at 1.4 Å", "Na₂Se ends, before relaxing and in one cell of its face, in Na, Se at 1.0 Å, Na at 1.9 Å"], "other_endings": [], "bonding": "shortest distance across 2.54 Å (Se–Ag, the film's atom first); contacts within 1.17 times their covalent radii and 0.7 Å of both atoms' shortest: Se–Ag 1.8 per nm² at 2.54–2.55 Å, Na–Se 4.6 per nm² at 2.83–3.17 Å, Na–Ag 1.8 per nm² at 3.09–3.14 Å", "structure": {"cell_A": [[0.0, 7.972, 0.0], [-13.635, 0.0, 0.0], [0.0, 0.0, 60.48]], "symbols": "Se Se Ag Ag Se P Ag Se Se Ag P Se Ag Ag Se Se Se Se Ag Ag Se P Ag Se Se Ag P Se Ag Ag Se Se Se Se Ag Ag Se P Ag Se Se Ag P Se Ag Ag Se Se Se Se Ag Ag Se P Ag Se Se Ag P Se Ag Ag Se Se Se Se Ag Ag Se P Ag Se Se Ag P Se Ag Ag Se Se Se Se Ag Ag Se P Ag Se Se Ag P Se Ag Ag Se Se Se Se Ag Ag Se P Ag Se Se Ag P Se Ag Ag Se Se Se Se Ag Ag Se P Ag Se Se Ag P Se Ag Ag Se Se Na Se Na Na Se Na Na Se Na Na Se Na Na Se Na Na Se Na Na Se Na Na Se Na Na Se Na Na Se Na Na Se Na Na Se Na Na Se Na Na Se Na Na Se Na Na Se Na Na Se Na Na Se Na Na Se Na Na Se Na Na Se Na Na Se Na Na Se Na Na Se Na Na Se Na Na Se Na Na Se Na Na Se Na Na Se Na Na Se Na", "substrate_atoms": 128, "positions_from_the_learned_potential_A": [[-2.99, 1.78, 6.79], [-2.99, 6.2, 6.79], [-0.74, 2.12, 7.94], [-0.74, 5.84, 7.92], [-5.91, 7.96, 7.78], [-3.68, 0.0, 7.93], [-3.15, 3.99, 8.29], [-6.02, 3.98, 8.82], [-2.76, 0.0, 9.99], [-0.02, 7.97, 10.26], [-0.2, 3.99, 10.8], [-2.43, 3.98, 10.83], [-3.81, 1.81, 11.56], [-3.81, 6.17, 11.56], [-6.35, 2.17, 11.89], [-6.35, 5.8, 11.89], [-2.94, 1.82, 14.1], [-2.94, 6.16, 14.1], [-0.4, 2.18, 14.42], [-0.4, 5.79, 14.42], [-5.84, 0.0, 15.17], [-3.62, 0.0, 15.21], [-3.41, 3.99, 15.54], [-6.1, 3.99, 15.91], [-2.69, 0.0, 17.23], [-0.0, 0.0, 17.61], [-0.21, 3.99, 17.93], [-2.43, 3.99, 17.98], [-3.81, 1.81, 18.72], [-3.81, 6.17, 18.72], [-6.35, 2.17, 19.05], [-6.35, 5.8, 19.05], [-2.94, 1.82, 21.26], [-2.94, 6.16, 21.26], [-0.4, 2.18, 21.59], [-0.4, 5.79, 21.59], [-5.84, 0.0, 22.34], [-3.62, 0.0, 22.38], [-3.41, 3.99, 22.71], [-6.1, 3.99, 23.08], [-2.69, 0.0, 24.4], [-0.0, 0.0, 24.77], [-0.21, 3.99, 25.1], [-2.43, 3.99, 25.14], [-3.81, 1.81, 25.89], [-3.81, 6.17, 25.89], [-6.35, 2.17, 26.22], [-6.35, 5.8, 26.22], [-2.94, 1.82, 28.43], [-2.94, 6.16, 28.43], [-0.4, 2.18, 28.75], [-0.4, 5.79, 28.75], [-5.85, 0.01, 29.5], [-3.65, 7.96, 29.53], [-3.23, 3.97, 29.96], [-6.02, 4.04, 30.2], [-2.67, 7.85, 31.57], [-13.57, 0.16, 31.86], [-0.12, 4.07, 32.25], [-2.3, 4.45, 32.4], [-3.49, 2.2, 32.29], [-4.28, 7.42, 33.6], [-5.94, 2.19, 33.2], [-6.52, 5.78, 33.47], [-9.81, 1.78, 6.79], [-9.8, 6.2, 6.79], [-7.55, 2.12, 7.94], [-7.55, 5.84, 7.92], [-12.72, 7.96, 7.78], [-10.5, 0.0, 7.93], [-9.96, 3.99, 8.29], [-12.84, 3.98, 8.82], [-9.58, 0.0, 9.99], [-6.84, 7.97, 10.26], [-7.02, 3.99, 10.8], [-9.25, 3.98, 10.83], [-10.62, 1.81, 11.56], [-10.62, 6.17, 11.56], [-13.17, 2.17, 11.89], [-13.17, 5.8, 11.89], [-9.76, 1.82, 14.1], [-9.76, 6.16, 14.1], [-7.22, 2.18, 14.42], [-7.22, 5.79, 14.42], [-12.66, 0.0, 15.17], [-10.44, 0.0, 15.21], [-10.23, 3.99, 15.54], [-12.91, 3.99, 15.91], [-9.51, 0.0, 17.23], [-6.82, 0.0, 17.61], [-7.03, 3.99, 17.93], [-9.25, 3.99, 17.98], [-10.62, 1.81, 18.72], [-10.62, 6.17, 18.72], [-13.17, 2.17, 19.05], [-13.17, 5.8, 19.05], [-9.76, 1.82, 21.26], [-9.76, 6.16, 21.26], [-7.22, 2.18, 21.59], [-7.22, 5.79, 21.59], [-12.66, 0.0, 22.34], [-10.44, 0.0, 22.38], [-10.23, 3.99, 22.71], [-12.91, 3.99, 23.08], [-9.51, 0.0, 24.4], [-6.82, 0.0, 24.77], [-7.03, 3.99, 25.1], [-9.25, 3.99, 25.14], [-10.62, 1.81, 25.89], [-10.62, 6.17, 25.89], [-13.17, 2.17, 26.22], [-13.17, 5.8, 26.22], [-9.76, 1.82, 28.43], [-9.76, 6.16, 28.43], [-7.22, 2.18, 28.75], [-7.22, 5.79, 28.75], [-12.65, 7.96, 29.43], [-10.43, 0.01, 29.56], [-10.18, 4.01, 29.87], [-12.88, 3.96, 30.21], [-9.63, 0.08, 31.61], [-6.89, 7.94, 31.93], [-6.89, 3.97, 32.23], [-9.09, 3.42, 32.21], [-10.88, 3.63, 34.17], [-10.37, 5.69, 32.24], [-13.16, 2.25, 33.43], [-12.84, 5.87, 33.21], [-1.93, 0.93, 53.69], [-13.29, 2.27, 52.71], [-13.29, 7.59, 51.63], [-13.31, 2.25, 49.73], [-13.3, 7.58, 48.69], [-1.94, 0.95, 47.66], [-13.3, 7.57, 45.74], [-1.94, 0.94, 44.7], [-13.3, 2.27, 43.66], [-1.94, 0.93, 41.74], [-13.3, 2.27, 40.7], [-13.31, 7.58, 39.64], [-13.34, 2.24, 37.74], [-13.32, 7.6, 36.76], [-1.73, 1.11, 35.37], [-6.48, 0.93, 53.69], [-4.2, 2.27, 52.71], [-4.2, 7.59, 51.63], [-4.22, 2.25, 49.73], [-4.21, 7.58, 48.69], [-6.49, 0.95, 47.66], [-4.21, 7.57, 45.74], [-6.49, 0.94, 44.7], [-4.21, 2.27, 43.66], [-6.49, 0.93, 41.74], [-4.21, 2.27, 40.7], [-4.21, 7.59, 39.77], [-4.2, 2.19, 37.69], [-4.19, 7.59, 36.2], [-6.66, 1.05, 35.67], [-4.21, 4.92, 53.69], [-1.93, 6.25, 52.71], [-1.93, 3.61, 51.63], [-1.95, 6.24, 49.73], [-1.94, 3.59, 48.69], [-4.21, 4.93, 47.66], [-1.94, 3.59, 45.74], [-4.21, 4.92, 44.7], [-1.94, 6.26, 43.66], [-4.21, 4.91, 41.74], [-1.94, 6.25, 40.7], [-1.95, 3.62, 39.64], [-2.03, 6.28, 37.61], [-2.0, 3.59, 36.79], [-4.27, 4.6, 35.34], [-11.02, 0.93, 53.69], [-8.75, 2.27, 52.71], [-8.75, 7.59, 51.63], [-8.76, 2.25, 49.73], [-8.76, 7.58, 48.69], [-11.03, 0.95, 47.66], [-8.76, 7.57, 45.74], [-11.03, 0.94, 44.7], [-8.76, 2.27, 43.66], [-11.03, 0.93, 41.74], [-8.76, 2.27, 40.7], [-8.75, 7.58, 39.64], [-8.74, 2.24, 37.78], [-8.76, 7.58, 36.75], [-11.02, 0.83, 35.58], [-8.75, 4.92, 53.69], [-6.48, 6.25, 52.71], [-6.47, 3.61, 51.63], [-6.49, 6.24, 49.73], [-6.49, 3.59, 48.69], [-8.76, 4.93, 47.66], [-6.49, 3.59, 45.74], [-8.76, 4.92, 44.7], [-6.49, 6.26, 43.66], [-8.76, 4.91, 41.74], [-6.49, 6.25, 40.7], [-6.48, 3.61, 39.69], [-6.41, 6.26, 37.64], [-6.47, 3.58, 36.9], [-8.55, 4.98, 35.59], [-13.3, 4.92, 53.69], [-11.02, 6.25, 52.71], [-11.02, 3.61, 51.63], [-11.04, 6.24, 49.73], [-11.03, 3.59, 48.69], [-13.3, 4.93, 47.66], [-11.03, 3.59, 45.74], [-13.3, 4.92, 44.7], [-11.03, 6.26, 43.66], [-13.3, 4.91, 41.74], [-11.03, 6.25, 40.7], [-11.03, 3.6, 39.68], [-11.02, 6.27, 37.74], [-10.98, 3.6, 36.73], [-13.42, 4.91, 35.79]], "relaxed_positions_A": [[-2.99, 1.78, 6.79], [-2.99, 6.2, 6.79], [-0.74, 2.12, 7.94], [-0.74, 5.84, 7.92], [-5.91, 7.96, 7.78], [-3.68, 0.0, 7.93], [-3.15, 3.99, 8.29], [-6.02, 3.98, 8.82], [-2.76, 0.0, 9.99], [-0.02, 7.97, 10.26], [-0.2, 3.99, 10.8], [-2.43, 3.98, 10.83], [-3.81, 1.81, 11.56], [-3.81, 6.17, 11.56], [-6.35, 2.17, 11.89], [-6.35, 5.8, 11.89], [-2.94, 1.82, 14.1], [-2.94, 6.16, 14.1], [-0.4, 2.18, 14.42], [-0.4, 5.79, 14.42], [-5.84, 0.0, 15.17], [-3.62, 0.0, 15.21], [-3.41, 3.99, 15.54], [-6.1, 3.99, 15.91], [-2.69, 0.0, 17.23], [-0.0, 0.0, 17.61], [-0.21, 3.99, 17.93], [-2.43, 3.99, 17.98], [-3.81, 1.81, 18.72], [-3.81, 6.17, 18.72], [-6.35, 2.17, 19.05], [-6.35, 5.8, 19.05], [-2.94, 1.82, 21.26], [-2.94, 6.16, 21.26], [-0.4, 2.18, 21.59], [-0.4, 5.79, 21.59], [-5.84, 0.0, 22.34], [-3.62, 0.0, 22.38], [-3.41, 3.99, 22.71], [-6.1, 3.99, 23.08], [-2.69, 0.0, 24.4], [-0.0, 0.0, 24.77], [-0.21, 3.99, 25.1], [-2.43, 3.99, 25.14], [-3.81, 1.81, 25.89], [-3.81, 6.17, 25.89], [-6.35, 2.17, 26.22], [-6.35, 5.8, 26.22], [-2.94, 1.82, 28.43], [-2.94, 6.16, 28.43], [-0.4, 2.18, 28.75], [-0.4, 5.79, 28.75], [-5.84, 0.01, 29.5], [-3.63, 7.96, 29.55], [-3.28, 3.98, 29.92], [-6.03, 4.03, 30.17], [-2.64, 7.89, 31.57], [-13.51, 0.17, 31.9], [-0.13, 4.07, 32.23], [-2.32, 4.47, 32.35], [-3.53, 2.23, 32.3], [-4.18, 7.49, 33.64], [-5.99, 2.13, 33.15], [-6.42, 5.74, 33.43], [-9.81, 1.78, 6.79], [-9.8, 6.2, 6.79], [-7.55, 2.12, 7.94], [-7.55, 5.84, 7.92], [-12.72, 7.96, 7.78], [-10.5, 0.0, 7.93], [-9.96, 3.99, 8.29], [-12.84, 3.98, 8.82], [-9.58, 0.0, 9.99], [-6.84, 7.97, 10.26], [-7.02, 3.99, 10.8], [-9.25, 3.98, 10.83], [-10.62, 1.81, 11.56], [-10.62, 6.17, 11.56], [-13.17, 2.17, 11.89], [-13.17, 5.8, 11.89], [-9.76, 1.82, 14.1], [-9.76, 6.16, 14.1], [-7.22, 2.18, 14.42], [-7.22, 5.79, 14.42], [-12.66, 0.0, 15.17], [-10.44, 0.0, 15.21], [-10.23, 3.99, 15.54], [-12.91, 3.99, 15.91], [-9.51, 0.0, 17.23], [-6.82, 0.0, 17.61], [-7.03, 3.99, 17.93], [-9.25, 3.99, 17.98], [-10.62, 1.81, 18.72], [-10.62, 6.17, 18.72], [-13.17, 2.17, 19.05], [-13.17, 5.8, 19.05], [-9.76, 1.82, 21.26], [-9.76, 6.16, 21.26], [-7.22, 2.18, 21.59], [-7.22, 5.79, 21.59], [-12.66, 0.0, 22.34], [-10.44, 0.0, 22.38], [-10.23, 3.99, 22.71], [-12.91, 3.99, 23.08], [-9.51, 0.0, 24.4], [-6.82, 0.0, 24.77], [-7.03, 3.99, 25.1], [-9.25, 3.99, 25.14], [-10.62, 1.81, 25.89], [-10.62, 6.17, 25.89], [-13.17, 2.17, 26.22], [-13.17, 5.8, 26.22], [-9.76, 1.82, 28.43], [-9.76, 6.16, 28.43], [-7.22, 2.18, 28.75], [-7.22, 5.79, 28.75], [-12.64, 7.96, 29.44], [-10.42, 0.0, 29.58], [-10.19, 4.0, 29.84], [-12.89, 3.96, 30.19], [-9.63, 0.07, 31.63], [-6.9, 7.88, 31.93], [-6.9, 3.95, 32.21], [-9.11, 3.42, 32.21], [-10.87, 3.6, 34.19], [-10.42, 5.66, 32.26], [-13.18, 2.27, 33.42], [-12.88, 5.88, 33.21], [-1.93, 0.94, 53.75], [-13.29, 2.27, 52.77], [-13.29, 7.6, 51.7], [-13.31, 2.26, 49.79], [-13.3, 7.59, 48.76], [-1.94, 0.95, 47.72], [-13.3, 7.58, 45.8], [-1.94, 0.94, 44.76], [-13.3, 2.28, 43.72], [-1.94, 0.93, 41.8], [-13.3, 2.27, 40.77], [-13.31, 7.59, 39.69], [-13.33, 2.25, 37.8], [-13.32, 7.61, 36.78], [-1.73, 1.13, 35.41], [-6.48, 0.94, 53.75], [-4.2, 2.27, 52.77], [-4.2, 7.6, 51.7], [-4.22, 2.26, 49.79], [-4.21, 7.59, 48.76], [-6.49, 0.95, 47.72], [-4.21, 7.58, 45.8], [-6.49, 0.94, 44.76], [-4.21, 2.28, 43.72], [-6.49, 0.93, 41.8], [-4.21, 2.27, 40.77], [-4.21, 7.59, 39.86], [-4.2, 2.19, 37.75], [-4.21, 7.59, 36.19], [-6.67, 1.08, 35.69], [-4.21, 4.92, 53.75], [-1.93, 6.26, 52.77], [-1.93, 3.61, 51.7], [-1.95, 6.25, 49.79], [-1.94, 3.6, 48.76], [-4.21, 4.94, 47.72], [-1.94, 3.59, 45.8], [-4.21, 4.93, 44.76], [-1.94, 6.27, 43.72], [-4.21, 4.92, 41.8], [-1.94, 6.26, 40.77], [-1.95, 3.62, 39.69], [-2.04, 6.29, 37.66], [-2.0, 3.59, 36.83], [-4.26, 4.61, 35.39], [-11.02, 0.94, 53.75], [-8.75, 2.27, 52.77], [-8.75, 7.6, 51.7], [-8.76, 2.26, 49.79], [-8.76, 7.59, 48.76], [-11.03, 0.95, 47.72], [-8.76, 7.58, 45.8], [-11.03, 0.94, 44.76], [-8.76, 2.28, 43.72], [-11.03, 0.93, 41.8], [-8.76, 2.27, 40.77], [-8.75, 7.58, 39.7], [-8.74, 2.26, 37.84], [-8.76, 7.58, 36.79], [-11.02, 0.81, 35.63], [-8.75, 4.92, 53.75], [-6.48, 6.26, 52.77], [-6.47, 3.61, 51.7], [-6.49, 6.25, 49.79], [-6.49, 3.6, 48.76], [-8.76, 4.94, 47.72], [-6.49, 3.59, 45.8], [-8.76, 4.93, 44.76], [-6.49, 6.27, 43.72], [-8.76, 4.92, 41.8], [-6.49, 6.26, 40.77], [-6.48, 3.62, 39.74], [-6.4, 6.27, 37.71], [-6.46, 3.59, 36.93], [-8.51, 5.01, 35.61], [-13.3, 4.92, 53.75], [-11.02, 6.26, 52.77], [-11.02, 3.61, 51.7], [-11.04, 6.25, 49.79], [-11.03, 3.6, 48.76], [-13.3, 4.94, 47.72], [-11.03, 3.59, 45.8], [-13.3, 4.93, 44.76], [-11.03, 6.27, 43.72], [-13.3, 4.92, 41.8], [-11.03, 6.26, 40.77], [-11.03, 3.61, 39.75], [-11.02, 6.27, 37.79], [-10.98, 3.6, 36.74], [-13.42, 4.92, 35.82]], "largest_force_eV_per_A": 0.016}, "notes_on_the_results": {"warnings": ["The joined cell has rearranged, moving an atom of Ag in Ag₃PSe₄ by 2.1 Å, and another search could end elsewhere."]}, "run_times": ["structure search with the learned potential PET-MAD and D3 (218 atoms): 406 s on 16 vCPUs (AMD EPYC).", "r²SCAN+rVV10 potentials and edges of a bulk crystal in our DFT code, 2 runs (3 to 16 atoms): 4 to 12 s each on 16 vCPUs (AMD EPYC).", "HSE06 band edges of a bulk crystal in our DFT code, 2 runs (3 to 16 atoms): 5 to 16 s each on 16 vCPUs (AMD EPYC).", "r²SCAN+rVV10 relaxation of a slab in our DFT code, 3 runs (90 to 218 atoms): 84 to 1,483 s each on 16 vCPUs (AMD EPYC, Intel Xeon).", "r²SCAN+rVV10 single point of a slab in our DFT code, 3 runs (90 to 218 atoms): 122 to 546 s each on 16 vCPUs (AMD EPYC, Intel Xeon)."]}